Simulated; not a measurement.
{"material": "Fd-3m MgCu₂(100) on I-42d ZnSiAs₂(100)", "family": "metals on semiconductors and insulators", "design": {"substrate": "ZnSiAs2", "film": "MgCu2", "fit": 1}, "method": "One abrupt interface between two stoichiometric slabs in vacuum, at 0 K, with the film strained to the substrate. Indices are on the axes of each space group's standard setting. Each crystal was relaxed beforehand in r²SCAN+rVV10 in VASP. The learned potential PET-MAD ranked its faces and endings, and with D3 chose the arrangement, and but for magnetic metals and some other magnets set the film's thinning and inner displacements and each slab's far face, which DFT holds as they are. r²SCAN+rVV10 in our DFT code (PAW, 480 eV, dipole correction) relaxed up to 6 Å on each side of the interface, and the same atoms of each slab alone, for up to three pairs of endings. The values are those of the pair with the highest work of separation less the cost of its two cuts, which is the potential's less what the bare slabs gain in DFT. Band edges are those of the unstrained bulk crystals in HSE06, plus any spin–orbit shift from r²SCAN in VASP, lined up by the atoms' potentials in each slab's middle, and followed to the interface along any field there.", "check_against_measurements": {"summary": "The barriers were compared with published measurements on 249 pairs, whatever face was measured and with a pair's two barriers related by its measured gap, and were 0.45 eV off for electrons and 0.53 for holes (root mean square), with the largest misses on wide gaps. Their differences between two substrates under one metal beat predicting none, though for electrons only narrowly without the gaps of over 5 eV, but those between two metals on one substrate didn't: they were 0.44 eV off against 0.38, though 70% of those measured at 0.2 eV or more had the right sign. The works were compared with those of 62 pairs, mostly from liquid drops on ceramics or glass and then raised by 28% (the median by which the solid metals' calculated surface energies exceed their liquids' measured surface tensions), and were 0.76 J/m² too high on average, most of all on nitrides, SiC and diamond, and their differences were worse than predicting none (1.04 against 0.54 J/m²). The dipole is unchecked. Where two metals' barriers were calculated to differ by 0.65 eV or more, the measured difference was typically a third of that, so a ranking of metals is the calculation's, and may not hold in real contacts. The 25 electron barriers that were calculated at 0.6 eV or less, with 1.5 eV or more for holes, were 0.5 eV too low on average. About a fifth of the library was added after this comparison: most of its magnets, ordered alloys and semimetals, every crystal of over 24 atoms, and those with Pr, Nd or a noble gas. Eleven electron barriers with those metals, seven of them Cr's, were then 0.77 eV off, or 0.43 without Cr on BN, which was 2.2 eV too low. Three more were stopped unfinished.", "properties": {"electron barrier": {"bar": "missed, with an error in a change of substrate of 0.63 eV, against a bar of 0.40 and 1.31 for predicting no change", "least_change_taken_as_resolved": "0.65 eV"}, "hole barrier": {"bar": "missed, with an error in a change of substrate of 0.80 eV, against a bar of 0.40 and 1.71 for predicting no change", "least_change_taken_as_resolved": "0.8 eV"}}, "failed": {"a barrier's change between two metals on one substrate": "an error of 0.44 eV, against a bar of 0.40 and 0.38 for predicting no change", "work of separation": "an error in a change of 1.04 J/m², against a bar of 0.45 and 0.54 for predicting no change"}}, "warnings": ["Nothing tests how far the two crystals would react in time, or whether this interface could be grown. Other faces, endings or oxygen contents can give very different values."], "caution": "Some of these results are doubtful; see the notes after them.", "substrate": {"formula": "ZnSiAs2", "space_group": "I-42d", "lattice_lengths_A": [5.592, 5.592, 10.902], "face": "(100)", "cells_in_the_ending": 1, "outer_planes_before_relaxing": "As₂, Zn₂Si₂ at 1.4 Å, As₄ at 2.8 Å (the cut goes through a plane of As₄, and leaves it partly filled, with As₂)", "on_the_relaxed_bare_face": "each element's outermost atom lies at a depth of 0.0 Å for As, 1.5 Å for Si and 1.6 Å for Zn", "hse06_gap_eV": 1.69, "r2scan_rvv10_gap_without_spin_orbit_coupling_eV": 1.37, "spin_orbit_coupling_included": true, "bare_ionisation_energy_eV": 5.29, "bare_electron_affinity_eV": 3.59}, "film": {"formula": "MgCu2", "space_group": "Fd-3m", "lattice_lengths_A": [6.94, 6.94, 6.94], "face": "(100)", "cells_in_the_ending": 1, "outer_planes_before_relaxing": "Cu₂, Mg at 0.9 Å, Cu₂ at 1.7 Å, Mg at 2.6 Å", "on_the_relaxed_bare_face": "each element's outermost atom lies at a depth of 0.0 Å for Cu and 0.6 Å for Mg", "note": "The lattice lengths are the unstrained crystal's, and the bare levels the strained film's.", "bare_work_function_eV": 4.28}, "fit": "5 cells of MgCu₂(100) on 2 of ZnSiAs₂(100), with [031] along [001], in 121.9 Å² and 233 atoms; the film is strained by +1.9% and −0.7% in the plane and −0.5% along its normal", "values": {"electron_barrier_eV": 1.08, "hole_barrier_eV": 0.61, "work_of_separation_J_per_m2": 1.71, "shortest_distance_across_A": 2.3, "interface_dipole_eV": -0.39}, "standard_errors": {"work_of_separation_J_per_m2": 0.04, "electron_barrier_eV": 0.04, "hole_barrier_eV": 0.04, "interface_dipole_eV": 0.33}, "definitions": {"electron_barrier_eV": "The substrate's conduction edge less the Fermi level.", "hole_barrier_eV": "The Fermi level less the substrate's valence edge.", "work_of_separation_J_per_m2": "The energy to part the interface into two relaxed slabs, with the film still strained.", "shortest_distance_across_A": "The shortest distance between an atom of the substrate and one of the film.", "interface_dipole_eV": "How far joining raises the film's levels against the substrate's, from where a common vacuum level puts them.", "standard_errors": "Rough allowances for tied endings, a field in a slab, charge in r²SCAN's bands or a semimetal's gap on the k-mesh. They aren't statistical, and leave out the method's own error."}, "search": ["the learned potential PET-MAD, with D3's dispersion, relaxed 32 placings of 2 pairs of endings, and has a work of separation of 1.90 J/m² for this one", "ZnSiAs₂ ends, before relaxing and in one cell of its face, in As₂, Zn₂Si₂ at 1.4 Å, As₄ at 2.8 Å (the cut goes through a plane of As₄, and leaves it partly filled, with As₂)", "MgCu₂ ends, before relaxing and in one cell of its face, in Cu₂, Mg at 0.9 Å, Cu₂ at 1.7 Å, Mg at 2.6 Å"], "other_endings": ["in the same DFT with MgCu₂ ending in Mg, Cu₂ at 0.9 Å, Mg at 1.7 Å, Cu₂ at 2.6 Å, which ranks 0.07 J/m² behind: electron barrier 1.16 eV, hole barrier 0.53 eV, dipole −1.05 eV and work of separation 1.64 J/m², with a bare work function of 3.70 eV for MgCu₂ and Cu–As nearest across (its joined cell's furthest atom, of Zn, moved 1.69 Å; less sure, for a rearranged joined cell)", "another pair of endings ties with the first, in this ranking or in the potential's alone, so its values could have come first"], "bonding": "shortest distance across 2.30 Å (Cu–Si, the film's atom first); contacts within 1.17 times their covalent radii and 0.7 Å of both atoms' shortest: Cu–Si 6.6 per nm² at 2.30–2.55 Å, Cu–Zn 4.9 per nm² at 2.36–2.73 Å, Cu–As 16.4 per nm² at 2.42–2.91 Å, Mg–As 6.6 per nm² at 2.74–2.99 Å", "structure": {"cell_A": [[0.0, 10.902, 0.0], [-11.184, 0.0, 0.0], [0.0, 0.0, 48.0]], "symbols": "As As Zn Zn Si Si As As As As Zn Zn Si Si As As As As Zn Zn Si Si As As As As Zn Zn Si Si As As As As Zn Zn Si Si As As As As Zn Zn Si Si As As As As Zn Zn Si Si As As As As Zn Zn Si Si As As As As Zn Zn Si Si As As As As Zn Zn Si Si As As As As Zn Zn Si Si As As As As Zn Zn Si Si As As As As Zn Zn Si Si As As As As Zn Zn Si Si As As As As Zn Zn Si Si As As As As Zn Zn Si Si As As Mg Cu Cu Mg Cu Cu Mg Cu Cu Mg Cu Cu Mg Cu Cu Mg Cu Cu Mg Cu Cu Mg Cu Cu Mg Cu Cu Mg Cu Cu Mg Cu Cu Mg Cu Cu Mg Cu Cu Mg Cu Cu Mg Cu Cu Mg Cu Cu Mg Cu Cu Mg Cu Cu Mg Cu Cu Mg Cu Cu Mg Cu Cu Mg Cu Cu Mg Cu Cu Mg Cu Cu Mg Cu Cu Mg Cu Cu Mg Cu Cu Mg Cu Cu Mg Cu Cu Mg Cu Cu Mg Cu Cu Mg Cu Cu Mg Cu Cu Mg Cu Cu Mg Cu Cu", "substrate_atoms": 128, "positions_from_the_learned_potential_A": [[-4.5, 0.59, 7.0], [-0.77, 9.71, 7.16], [-3.48, 6.35, 8.79], [-10.82, 2.21, 8.66], [-2.74, 10.7, 8.48], [-10.79, 8.13, 8.64], [-4.05, 9.56, 10.08], [-1.28, 6.88, 9.8], [-1.57, 1.4, 9.82], [-4.2, 4.14, 9.83], [-0.06, 0.07, 11.27], [-2.71, 8.11, 11.36], [-0.05, 5.44, 11.23], [-2.82, 2.78, 11.26], [-1.4, 4.09, 12.6], [-4.12, 1.36, 12.67], [-4.26, 6.81, 12.67], [-1.4, 9.54, 12.74], [-2.8, 5.45, 14.07], [-0.0, 2.73, 14.07], [-2.8, 10.9, 14.07], [-0.0, 8.18, 14.07], [-4.19, 9.54, 15.4], [-1.33, 6.81, 15.47], [-1.47, 1.36, 15.47], [-4.19, 4.09, 15.54], [-0.0, 10.9, 16.87], [-2.8, 8.18, 16.87], [-0.0, 5.45, 16.87], [-2.8, 2.73, 16.87], [-1.4, 4.09, 18.19], [-4.12, 1.36, 18.26], [-4.26, 6.81, 18.26], [-1.4, 9.54, 18.33], [-2.8, 5.45, 19.66], [-0.0, 2.73, 19.66], [-2.8, 10.9, 19.66], [-0.0, 8.18, 19.66], [-4.19, 9.54, 20.99], [-1.33, 6.81, 21.06], [-1.47, 1.36, 21.06], [-4.19, 4.09, 21.13], [-0.0, 10.9, 22.46], [-2.8, 8.18, 22.46], [-0.0, 5.45, 22.46], [-2.8, 2.73, 22.46], [-1.42, 4.11, 23.81], [-4.18, 1.37, 23.85], [-4.22, 6.81, 23.89], [-1.41, 9.53, 23.9], [-2.75, 5.49, 25.36], [-0.09, 2.69, 25.25], [-2.89, 10.85, 25.22], [-11.15, 8.17, 25.2], [-4.09, 9.47, 26.76], [-1.09, 6.77, 26.74], [-1.76, 1.44, 26.6], [-4.29, 4.22, 26.76], [-5.18, 0.35, 28.18], [-1.91, 8.69, 27.98], [-5.61, 5.68, 28.19], [-3.47, 2.41, 28.03], [-0.52, 1.92, 29.64], [-2.62, 5.93, 29.63], [-10.1, 0.59, 7.0], [-6.36, 9.71, 7.16], [-9.07, 6.35, 8.79], [-5.23, 2.21, 8.66], [-8.33, 10.7, 8.48], [-5.19, 8.13, 8.64], [-9.64, 9.56, 10.08], [-6.87, 6.88, 9.8], [-7.16, 1.4, 9.82], [-9.79, 4.14, 9.83], [-5.65, 0.07, 11.27], [-8.3, 8.11, 11.36], [-5.64, 5.44, 11.23], [-8.41, 2.78, 11.26], [-6.99, 4.09, 12.6], [-9.72, 1.36, 12.67], [-9.86, 6.81, 12.67], [-6.99, 9.54, 12.74], [-8.39, 5.45, 14.07], [-5.59, 2.73, 14.07], [-8.39, 10.9, 14.07], [-5.59, 8.18, 14.07], [-9.79, 9.54, 15.4], [-6.92, 6.81, 15.47], [-7.06, 1.36, 15.47], [-9.79, 4.09, 15.54], [-5.59, 10.9, 16.87], [-8.39, 8.18, 16.87], [-5.59, 5.45, 16.87], [-8.39, 2.73, 16.87], [-6.99, 4.09, 18.19], [-9.72, 1.36, 18.26], [-9.86, 6.81, 18.26], [-6.99, 9.54, 18.33], [-8.39, 5.45, 19.66], [-5.59, 2.73, 19.66], [-8.39, 10.9, 19.66], [-5.59, 8.18, 19.66], [-9.79, 9.54, 20.99], [-6.92, 6.81, 21.06], [-7.06, 1.36, 21.06], [-9.79, 4.09, 21.13], [-5.59, 10.9, 22.46], [-8.39, 8.18, 22.46], [-5.59, 5.45, 22.46], [-8.39, 2.73, 22.46], [-6.99, 4.07, 23.77], [-9.72, 1.38, 23.84], [-9.81, 6.79, 23.84], [-6.95, 9.51, 23.91], [-8.44, 5.32, 25.23], [-5.59, 2.79, 25.28], [-8.33, 0.04, 25.17], [-5.53, 8.2, 25.29], [-9.87, 9.73, 26.47], [-6.92, 6.76, 26.53], [-6.97, 1.26, 26.65], [-9.73, 3.86, 26.7], [-0.42, 10.85, 27.91], [-8.38, 8.26, 27.59], [-10.82, 5.36, 28.1], [-8.52, 2.28, 28.13], [-7.11, 3.97, 29.36], [-9.4, 8.06, 29.7], [-8.27, 5.98, 41.0], [-6.04, 9.77, 40.23], [-8.25, 8.72, 40.23], [-6.03, 7.07, 39.38], [-7.71, 4.88, 38.54], [-8.82, 7.07, 38.54], [-7.15, 9.25, 37.67], [-7.15, 6.52, 36.83], [-4.91, 7.61, 36.82], [-9.39, 8.16, 35.97], [-6.59, 8.16, 35.13], [-5.47, 5.98, 35.13], [-8.23, 5.97, 34.24], [-6.05, 9.8, 33.37], [-8.27, 8.74, 33.43], [-6.04, 7.08, 32.53], [-7.72, 4.88, 31.65], [-8.77, 7.07, 31.8], [-7.04, 9.31, 30.64], [-7.1, 6.62, 29.98], [-4.79, 7.25, 29.83], [-3.8, 8.16, 41.0], [-1.57, 1.05, 40.23], [-3.78, 0.0, 40.23], [-1.56, 9.25, 39.38], [-3.24, 7.06, 38.54], [-4.35, 9.25, 38.54], [-2.67, 0.53, 37.67], [-2.68, 8.7, 36.83], [-0.43, 9.8, 36.82], [-4.91, 10.34, 35.97], [-2.11, 10.34, 35.13], [-1.0, 8.16, 35.13], [-3.81, 8.17, 34.25], [-1.55, 1.05, 33.43], [-3.8, 10.86, 33.34], [-1.53, 9.29, 32.59], [-3.3, 7.04, 31.81], [-4.45, 9.17, 31.62], [-2.74, 0.42, 30.64], [-2.61, 8.63, 30.21], [-0.44, 9.63, 29.96], [-6.04, 1.62, 41.0], [-3.81, 5.41, 40.23], [-6.02, 4.36, 40.23], [-3.8, 2.71, 39.38], [-5.48, 0.52, 38.54], [-6.59, 2.71, 38.54], [-4.91, 4.89, 37.67], [-4.91, 2.16, 36.83], [-2.67, 3.25, 36.82], [-7.15, 3.79, 35.97], [-4.35, 3.8, 35.13], [-3.23, 1.62, 35.13], [-6.04, 1.61, 34.21], [-3.8, 5.42, 33.48], [-6.03, 4.32, 33.4], [-3.76, 2.61, 32.56], [-5.49, 0.47, 31.58], [-6.54, 2.7, 31.61], [-4.84, 4.78, 30.94], [-4.84, 2.09, 29.89], [-2.66, 3.24, 30.01], [-1.56, 3.8, 41.0], [-10.52, 7.59, 40.23], [-1.54, 6.54, 40.23], [-10.51, 4.89, 39.38], [-1.0, 2.7, 38.54], [-2.11, 4.89, 38.54], [-0.44, 7.07, 37.67], [-0.44, 4.34, 36.83], [-9.38, 5.43, 36.82], [-2.68, 5.98, 35.97], [-11.06, 5.98, 35.13], [-9.94, 3.8, 35.13], [-1.57, 3.8, 34.29], [-10.5, 7.65, 33.43], [-1.56, 6.54, 33.46], [-10.49, 4.92, 32.64], [-0.99, 2.78, 31.85], [-2.13, 4.87, 31.81], [-0.46, 7.05, 30.9], [-0.44, 4.43, 30.01], [-9.44, 5.55, 29.96], [-10.51, 10.34, 41.0], [-8.28, 3.23, 40.23], [-10.49, 2.18, 40.23], [-8.27, 0.53, 39.38], [-9.95, 9.24, 38.54], [-11.06, 0.53, 38.54], [-9.38, 2.71, 37.67], [-9.39, 10.88, 36.83], [-7.14, 1.07, 36.82], [-0.44, 1.61, 35.97], [-8.82, 1.62, 35.13], [-7.71, 10.34, 35.13], [-10.47, 10.36, 34.23], [-8.25, 3.22, 33.39], [-10.48, 2.14, 33.44], [-8.26, 0.54, 32.47], [-9.89, 9.37, 31.68], [-11.09, 0.54, 31.64], [-9.39, 2.85, 30.89], [-9.55, 0.53, 29.64], [-7.17, 1.03, 29.85]], "relaxed_positions_A": [[-4.5, 0.59, 7.0], [-0.77, 9.71, 7.16], [-3.48, 6.35, 8.79], [-10.82, 2.21, 8.66], [-2.74, 10.7, 8.48], [-10.79, 8.13, 8.64], [-4.05, 9.56, 10.08], [-1.28, 6.88, 9.8], [-1.57, 1.4, 9.82], [-4.2, 4.14, 9.83], [-0.06, 0.07, 11.27], [-2.71, 8.11, 11.36], [-0.05, 5.44, 11.23], [-2.82, 2.78, 11.26], [-1.4, 4.09, 12.6], [-4.12, 1.36, 12.67], [-4.26, 6.81, 12.67], [-1.4, 9.54, 12.74], [-2.8, 5.45, 14.07], [0.0, 2.73, 14.07], [-2.8, 10.9, 14.07], [0.0, 8.18, 14.07], [-4.19, 9.54, 15.4], [-1.33, 6.81, 15.47], [-1.47, 1.36, 15.47], [-4.19, 4.09, 15.54], [0.0, 10.9, 16.87], [-2.8, 8.18, 16.87], [0.0, 5.45, 16.87], [-2.8, 2.73, 16.87], [-1.4, 4.09, 18.19], [-4.12, 1.36, 18.26], [-4.26, 6.81, 18.26], [-1.4, 9.54, 18.33], [-2.8, 5.45, 19.66], [0.0, 2.73, 19.66], [-2.8, 10.9, 19.66], [0.0, 8.18, 19.66], [-4.19, 9.54, 20.99], [-1.33, 6.81, 21.06], [-1.47, 1.36, 21.06], [-4.19, 4.09, 21.13], [0.0, 10.9, 22.46], [-2.8, 8.18, 22.46], [0.0, 5.45, 22.46], [-2.8, 2.73, 22.46], [-1.42, 4.11, 23.81], [-4.18, 1.38, 23.85], [-4.22, 6.81, 23.88], [-1.41, 9.53, 23.91], [-2.75, 5.49, 25.38], [-0.08, 2.7, 25.27], [-2.88, 10.86, 25.22], [-11.15, 8.17, 25.19], [-4.09, 9.48, 26.75], [-1.08, 6.78, 26.73], [-1.77, 1.46, 26.61], [-4.31, 4.23, 26.77], [-5.22, 0.37, 28.12], [-1.91, 8.7, 27.98], [-5.65, 5.65, 28.22], [-3.51, 2.39, 28.02], [-0.5, 1.85, 29.71], [-2.64, 6.02, 29.63], [-10.1, 0.59, 7.0], [-6.36, 9.71, 7.16], [-9.07, 6.35, 8.79], [-5.23, 2.21, 8.66], [-8.33, 10.7, 8.48], [-5.19, 8.13, 8.64], [-9.64, 9.56, 10.08], [-6.87, 6.88, 9.8], [-7.16, 1.4, 9.82], [-9.79, 4.14, 9.83], [-5.65, 0.07, 11.27], [-8.3, 8.11, 11.36], [-5.64, 5.44, 11.23], [-8.41, 2.78, 11.26], [-6.99, 4.09, 12.6], [-9.72, 1.36, 12.67], [-9.86, 6.81, 12.67], [-6.99, 9.54, 12.74], [-8.39, 5.45, 14.07], [-5.59, 2.73, 14.07], [-8.39, 10.9, 14.07], [-5.59, 8.18, 14.07], [-9.79, 9.54, 15.4], [-6.92, 6.81, 15.47], [-7.06, 1.36, 15.47], [-9.79, 4.09, 15.54], [-5.59, 10.9, 16.87], [-8.39, 8.18, 16.87], [-5.59, 5.45, 16.87], [-8.39, 2.73, 16.87], [-6.99, 4.09, 18.19], [-9.72, 1.36, 18.26], [-9.86, 6.81, 18.26], [-6.99, 9.54, 18.33], [-8.39, 5.45, 19.66], [-5.59, 2.73, 19.66], [-8.39, 10.9, 19.66], [-5.59, 8.18, 19.66], [-9.79, 9.54, 20.99], [-6.92, 6.81, 21.06], [-7.06, 1.36, 21.06], [-9.79, 4.09, 21.13], [-5.59, 10.9, 22.46], [-8.39, 8.18, 22.46], [-5.59, 5.45, 22.46], [-8.39, 2.73, 22.46], [-6.99, 4.08, 23.76], [-9.72, 1.38, 23.84], [-9.81, 6.79, 23.84], [-6.95, 9.51, 23.92], [-8.42, 5.33, 25.24], [-5.6, 2.8, 25.28], [-8.33, 0.03, 25.17], [-5.52, 8.2, 25.29], [-9.86, 9.72, 26.48], [-6.91, 6.77, 26.54], [-6.99, 1.28, 26.62], [-9.71, 3.86, 26.73], [-0.36, 10.9, 27.89], [-8.37, 8.26, 27.61], [-10.81, 5.39, 28.1], [-8.5, 2.27, 28.14], [-7.08, 3.92, 29.38], [-9.41, 8.03, 29.71], [-8.27, 5.97, 41.07], [-6.04, 9.77, 40.31], [-8.25, 8.72, 40.3], [-6.03, 7.06, 39.45], [-7.71, 4.88, 38.61], [-8.82, 7.07, 38.61], [-7.15, 9.24, 37.74], [-7.15, 6.51, 36.9], [-4.91, 7.61, 36.9], [-9.38, 8.15, 36.04], [-6.59, 8.15, 35.2], [-5.47, 5.97, 35.2], [-8.24, 5.97, 34.29], [-6.05, 9.8, 33.43], [-8.26, 8.73, 33.48], [-6.04, 7.07, 32.57], [-7.72, 4.87, 31.7], [-8.76, 7.07, 31.84], [-6.99, 9.28, 30.61], [-7.12, 6.59, 30.01], [-4.82, 7.24, 29.88], [-3.8, 8.15, 41.07], [-1.57, 1.05, 40.31], [-3.78, -0.0, 40.3], [-1.56, 9.24, 39.45], [-3.24, 7.06, 38.61], [-4.35, 9.25, 38.61], [-2.67, 0.52, 37.74], [-2.68, 8.69, 36.9], [-0.43, 9.79, 36.9], [-4.91, 10.33, 36.04], [-2.11, 10.33, 35.2], [-1.0, 8.15, 35.2], [-3.81, 8.16, 34.3], [-1.55, 1.06, 33.49], [-3.79, 10.86, 33.39], [-1.55, 9.29, 32.64], [-3.32, 7.03, 31.88], [-4.44, 9.17, 31.67], [-2.77, 0.38, 30.64], [-2.61, 8.58, 30.23], [-0.47, 9.67, 29.97], [-6.04, 1.61, 41.07], [-3.81, 5.41, 40.31], [-6.02, 4.36, 40.3], [-3.8, 2.7, 39.45], [-5.48, 0.52, 38.61], [-6.59, 2.71, 38.61], [-4.91, 4.88, 37.74], [-4.91, 2.15, 36.9], [-2.67, 3.25, 36.9], [-7.15, 3.79, 36.04], [-4.35, 3.79, 35.2], [-3.23, 1.61, 35.2], [-6.04, 1.6, 34.26], [-3.8, 5.4, 33.53], [-6.02, 4.32, 33.45], [-3.76, 2.6, 32.59], [-5.49, 0.47, 31.62], [-6.54, 2.69, 31.67], [-4.82, 4.77, 30.94], [-4.87, 2.1, 29.9], [-2.65, 3.18, 30.03], [-1.56, 3.79, 41.07], [-10.52, 7.59, 40.31], [-1.54, 6.54, 40.3], [-10.51, 4.88, 39.45], [-1.0, 2.7, 38.61], [-2.11, 4.89, 38.61], [-0.44, 7.06, 37.74], [-0.44, 4.33, 36.9], [-9.38, 5.43, 36.9], [-2.67, 5.97, 36.04], [-11.06, 5.97, 35.2], [-9.94, 3.79, 35.2], [-1.57, 3.8, 34.32], [-10.51, 7.65, 33.47], [-1.55, 6.53, 33.5], [-10.5, 4.92, 32.67], [-1.0, 2.78, 31.89], [-2.13, 4.86, 31.81], [-0.47, 7.06, 30.94], [-0.47, 4.42, 30.01], [-9.47, 5.55, 30.01], [-10.51, 10.33, 41.07], [-8.28, 3.23, 40.31], [-10.49, 2.18, 40.3], [-8.27, 0.52, 39.45], [-9.95, 9.24, 38.61], [-11.06, 0.52, 38.61], [-9.38, 2.7, 37.74], [-9.39, 10.87, 36.9], [-7.14, 1.07, 36.9], [-0.44, 1.61, 36.04], [-8.82, 1.61, 35.2], [-7.71, 10.33, 35.2], [-10.47, 10.35, 34.27], [-8.25, 3.22, 33.44], [-10.48, 2.14, 33.5], [-8.24, 0.52, 32.49], [-9.89, 9.36, 31.69], [-11.05, 0.55, 31.71], [-9.39, 2.86, 30.93], [-9.53, 0.55, 29.66], [-7.15, 1.0, 29.88]], "largest_force_eV_per_A": 0.011}, "notes_on_the_results": {"known_limit": "Against measurements of liquid metals on crystals with a gap, this method's works of separation did worse than predicting no change. They are those of ideal, clean faces, and can be many times the measured ones, above all on diamond, SiC and nitrides. Our DFT code often warns that a k-mesh, which is shifted off Γ, lacks the crystal's symmetry. For 107 bulk crystals with that warning, the HSE06 gaps were within 0.1 eV of VASP's. Its effect on the slabs is untested. ", "warnings": ["ZnSiAs₂'s bare levels, and so the dipole, are those of its partly filled plane, and may be far from a real surface's. So may the line-up, where the crystals hardly bond.", "The joined cell has rearranged, moving an atom of As in ZnSiAs₂ by 2.4 Å, and another search could end elsewhere.", "The crystals have begun to react or mix, and the values include that. These atoms have lost at least half of their shortest bonds to their own crystal, and are bonded to the other: 3 As of ZnSiAs₂ (from Si to Cu) and 1 Si of ZnSiAs₂ (from As to Cu)."]}, "run_times": ["structure search with the learned potential PET-MAD and D3 (233 atoms): 790 s on 16 vCPUs (AMD EPYC).", "r²SCAN+rVV10 potentials and edges of a bulk crystal in our DFT code (8 atoms): 8 s on 16 vCPUs (AMD EPYC).", "HSE06 band edges of a bulk crystal in our DFT code (8 atoms): 18 s on 16 vCPUs (Intel Xeon).", "r²SCAN+rVV10 relaxation of a slab in our DFT code, 5 runs (105 to 233 atoms): 102 to 1,147 s each on 16 vCPUs (AMD EPYC, Intel Xeon).", "r²SCAN+rVV10 single point of a slab in our DFT code, 2 runs (233 atoms): 528 to 570 s each on 60 vCPUs (AMD EPYC, Intel Xeon).", "r²SCAN+rVV10 single point of a slab in our DFT code, 3 runs (105 to 128 atoms): 129 to 277 s each on 16 vCPUs (AMD EPYC)."]}